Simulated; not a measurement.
{"property": "local vibrational modes of a defect", "host": "monoclinic HfO₂", "formula": "HfO2", "defect": "N on a site of O paired with Si on a site of Hf", "symbol": "N_O–Si_Hf", "charge": "-1", "space_group_of_the_host": "P2_1/c", "series": ["Local modes of Si on a site of Hf paired with another defect, in monoclinic HfO₂", "Local modes of N_O–Si_Hf in monoclinic HfO₂, by charge", "Local modes of N_O–Si_Hf(-1) across hosts"], "method": "Every value is calculated by DFT, and not measured, in the plane-wave PAW program VASP 6.6.1, and is in the meta-GGA r²SCAN unless it's under another method's name. The cell has 96 sites, on the lattice of r²SCAN in our DFT code, with one mean-value k-point, a cutoff of 500 eV and the PAW files Hf_sv_GW, N_GW_new, O_GW_new and Si. Its charge has a uniform background, and its forces no correction for that. Each run began with a rough one in PBEsol, from neutral atoms, whose mismatch in charge can set off a BRMIX warning there. The form and spin that it starts from were the lowest at this charge in HSE06, in a search of many sites, shapes and spins in our DFT code, on an earlier build, in which this charge is stable for some Fermi levels. That leaves out states whose carrier spreads into the host's bands. Such a search misses a lower form in about 4% of cases. r²SCAN relaxed that start, and moved each light atom (Si#2 and N#1) by ±0.02 Å along three axes. The other force constants began as the perfect supercell's in r²SCAN, with guessed springs for new bonds. Those that a local mode needs were then calculated, by further moves along it, until at least 95% of it lay along calculated moves. That analysis is by our own code. To compare methods, the screened hybrid HSE06 and the GGAs PBEsol and RPBE were each set to relax the defect in that cell, and to move it there along the highest of those modes, up to three (only the highest of a degenerate set), allowing for a small change in their shape. All keep that one lattice. Each method's own would change its values. There is no dispersion term, spin–orbit coupling, temperature or zero-point expansion of the lattice.", "lab_check": "For modes of heavier atoms, r²SCAN passed a check against 45 measured lines in semiconductors, with none in an oxide. It found no mode for one. Its harmonic values of the rest were 2.0% off on average and 9% at worst, and its changes between defects in one host were 8% off, with the right sign in 269 of the 270 that were over 3%. HSE06 was about 2% off, and PBEsol and RPBE 3 to 4% too low. Over both H and heavier atoms, 45 isotope shifts were 4.6% off. Most of the measured lines were read in abstracts, reviews and tables, and no mode in a gap of the host's bands was among them.", "known_error": "In 95 defects in oxides, nitrides and other crystals with wide gaps, a cell of about twice this size changed local modes by 0.5% on average and 2.6% at most, but for one that relaxed otherwise. A 2×2×2 k-mesh changed those of about 120 defects by 0.2% on average and 3% at most. Harder PAW files at 950 eV changed 115 defects' modes by 0.5% on average and 7% at most. Moving every atom changed three defects' by at most 0.2%. A mode near a band's edge can count as local in one cell and not in another, and one can be missed if it's weakly localised, above all in a gap, or if it lies mostly on a displaced neighbour. Under 1,000 cm⁻¹ HSE06's values, which come from its forces, are now and then rough. ", "definitions": "A local mode here lies outside the perfect crystal's phonon bands (over 1% above their top, or in a gap and 2.5% clear of them), and has at least 30% of its kinetic energy on the light atoms and their neighbours. The defect's other atoms may have modes of their own, which are given apart, and only where they were calculated and lie over 2% above the bands. The point group is that of the atoms within about 3 Å of the defect, to 0.05 Å. Modes that it makes degenerate are given as one, at their mean, since the cell's shape and its k-points can split them, and can lower the point group too. Wavenumbers are harmonic unless they're called anharmonic, and are for each element's commonest isotope. Whether a mode shows in infrared absorption or Raman scattering isn't calculated. A light atom's force constants and own wavenumbers are with every other atom held, along its three principal axes, and aren't lines of a spectrum. Its quartiles are those of the wavenumbers among which its kinetic energy along that axis is shared once all atoms move. Inside the host's bands these are rough, since they rest mostly on the perfect crystal's force constants, and are no sharp lines. A small v is a vacancy.", "structure_in_r²SCAN": {"shape": "One N lies 0.45 Å from a 4-fold site of O, with 1 Si at 1.76 Å, 3 Hf at 2.22 to 2.30 Å and 6 O at 2.45 to 2.81 Å. One Si lies 0.74 Å from a 7-fold site of Hf, with 3 O at 1.66 to 1.70 Å and 1 N at 1.76 Å. Those two atoms are 1.76 Å apart.", "point_group": "C1", "atoms_Å": {"N#1": "0.000 0.000 0.000", "Si#2": "-1.617 -0.531 0.435", "O#3": "-2.296 0.514 1.528", "O#4": "-2.209 -0.067 -1.063", "O#5": "-2.668 -1.861 0.523", "Hf#6": "0.936 1.540 1.297", "Hf#7": "-0.734 1.241 -1.761", "Hf#8": "1.352 -1.388 -1.229", "O#9": "-0.093 2.683 -0.358", "O#10": "0.064 0.239 2.721", "O#11": "-0.004 -2.708 -0.386"}, "largest_force_left_eV/Å": 0.009}, "electrons_in_r²SCAN": {"net_spin_μB": 0, "least_gap_within_one_spin_at_the_k_point_eV": 4.27, "energies_of_other_net_spins_above_it_unrelaxed_eV": {"2 μB": 4.35}}, "top_of_the_host's_phonon_bands_in_r²SCAN": "820 cm⁻¹, from the force constants of a perfect cell of 144 sites. Those lack the long-range field of the longest longitudinal optical waves, which may lie higher, or in a gap. Without that field a gap among the optical bands can also close, and a mode in it then isn't listed.", "local_modes": [{"r²SCAN_wavenumber_cm⁻¹": 873, "degeneracy": 1, "lies": "6% above the host's phonon bands", "motion": "It mainly stretches O#3–Si#2.", "shares_of_its_kinetic_energy": {"O#3": 0.57, "Si#2": 0.27, "O#4": 0.02}, "moves_for_a_longest_of_1": {"N#1": "-0.14 -0.01 0.04", "Si#2": "0.21 -0.21 -0.42", "O#3": "-0.39 0.63 0.67", "O#4": "0.11 -0.01 0.15", "O#5": "-0.07 -0.10 0.03", "O#10": "-0.08 0.03 0.06"}, "changes_of_bonds_with_those_moves": {"Si#2–O#3": 1.5, "Si#2–O#4": -0.42, "Si#2–O#5": 0.11, "N#1–Si#2": -0.37, "N#1–O#4": -0.27}, "isotopes_in_r²SCAN": [{"change": "³⁰Si in place of ²⁸Si at Si#2", "wavenumber_cm⁻¹": 866, "shift_cm⁻¹": -7.5}, {"change": "¹⁸O in place of ¹⁶O at O#3", "no_value": "It then mixes with other modes, or no longer counts as local."}], "by_method_cm⁻¹": {"r²SCAN": 873, "HSE06": 882, "PBEsol": 842, "RPBE": 836}, "methods'_range_as_%_of_their_mean": 5.3}, {"r²SCAN_wavenumber_cm⁻¹": 841, "degeneracy": 1, "lies": "2% above the host's phonon bands, but so near them that the longest longitudinal optical waves, which the cell lacks, may reach it", "shares_of_its_kinetic_energy": {"O#4": 0.45, "N#1": 0.3, "Si#2": 0.1, "O#3": 0.08}, "moves_for_a_longest_of_1": {"N#1": "0.84 0.25 -0.02", "Si#2": "-0.04 -0.23 0.27", "O#3": "-0.18 0.27 0.28", "O#4": "-0.63 0.06 -0.77", "O#5": "-0.07 -0.05 -0.05", "O#10": "0.02 0.05 -0.02", "O#11": "0.02 -0.02 -0.04"}, "changes_of_bonds_with_those_moves": {"Si#2–O#3": 0.38, "Si#2–O#4": 1.22, "Si#2–O#5": -0.14, "N#1–Si#2": 1.03, "N#1–Hf#6": -0.52, "N#1–Hf#7": 0.12, "N#1–Hf#8": -0.36, "N#1–O#4": 1.66, "N#1–O#9": -0.24, "N#1–O#11": 0.27}, "isotopes_in_r²SCAN": [{"change": "³⁰Si in place of ²⁸Si at Si#2", "wavenumber_cm⁻¹": 838, "shift_cm⁻¹": -2.7}, {"change": "¹⁵N in place of ¹⁴N at N#1", "wavenumber_cm⁻¹": 835, "shift_cm⁻¹": -5.9}, {"change": "¹⁸O in place of ¹⁶O at O#4", "no_value": "It then mixes with other modes, or no longer counts as local."}], "by_method_cm⁻¹": {"r²SCAN": 841, "HSE06": 852, "PBEsol": 812, "RPBE": 819}, "methods'_range_as_%_of_their_mean": 4.7}], "light_atoms_in_r²SCAN": [{"atom": "Si#2", "neighbours_Å": {"O#3": 1.658, "O#4": 1.677, "O#5": 1.697, "N#1": 1.757}, "principal_axes": [{"axis": "-0.29 0.20 0.94", "force_constant_eV/Å²": 37.5, "own_wavenumber_cm⁻¹": 603, "quartiles_cm⁻¹": [350, 500, 870]}, {"axis": "0.80 0.59 0.12", "force_constant_eV/Å²": 36.5, "own_wavenumber_cm⁻¹": 596, "quartiles_cm⁻¹": [390, 520, 820]}, {"axis": "-0.53 0.78 -0.33", "force_constant_eV/Å²": 26.3, "own_wavenumber_cm⁻¹": 506, "quartiles_cm⁻¹": [270, 370, 710]}]}, {"atom": "N#1", "neighbours_Å": {"Si#2": 1.757, "Hf#6": 2.22, "Hf#7": 2.276, "Hf#8": 2.295, "O#4": 2.452, "O#9": 2.709, "O#10": 2.732, "O#11": 2.735}, "principal_axes": [{"axis": "-0.96 -0.28 0.04", "force_constant_eV/Å²": 26.4, "own_wavenumber_cm⁻¹": 716, "quartiles_cm⁻¹": [610, 770, 840]}, {"axis": "-0.11 0.50 0.86", "force_constant_eV/Å²": 15.1, "own_wavenumber_cm⁻¹": 542, "quartiles_cm⁻¹": [390, 570, 630]}, {"axis": "-0.26 0.82 -0.51", "force_constant_eV/Å²": 12.9, "own_wavenumber_cm⁻¹": 500, "quartiles_cm⁻¹": [410, 490, 560]}]}], "bonds_by_method_Å": {"mean from Si#2 to O#3, O#4 and O#5": {"r²SCAN": 1.677, "HSE06": 1.672, "PBEsol": 1.692, "RPBE": 1.695}, "N#1–Si#2": {"r²SCAN": 1.757, "HSE06": 1.751, "PBEsol": 1.767, "RPBE": 1.771}}, "host_crystal": {"primitive_cell_Å": ["5.1136 0.0000 -0.0068", "0.0000 5.1816 0.0000", "-0.8647 0.0000 5.2237"], "supercell_matrices": {"96 sites": [[0, 0, -2], [2, 0, 1], [-1, -2, 0]]}}, "run_times": ["r²SCAN relaxation, force constants and local modes, in VASP, in the small cell (96 atoms): 3,153 s on 32 vCPUs (AMD EPYC).", "HSE06 relaxation and displacements, in VASP, in the small cell (96 atoms): 4,134 s on 32 vCPUs (Intel Xeon).", "PBEsol relaxation and displacements, in VASP, in the small cell (96 atoms): 1,498 s on 16 vCPUs (AMD EPYC).", "RPBE relaxation and displacements, in VASP, in the small cell (96 atoms): 1,333 s on 16 vCPUs (Intel Xeon).", "r²SCAN single point at another spin, in VASP, in the small cell (96 atoms): 183 s on 32 vCPUs (AMD EPYC)."]}